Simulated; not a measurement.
{"property": "binding of a point defect to a dislocation", "host": "Ru", "host_structure": "hcp", "dislocation": "basal ⟨a⟩ edge dislocation", "burgers_vector": "1/3⟨11-20⟩, 2.69 Å long", "line": "⟨1-100⟩", "glide_plane": "(0001)", "defect": "Ru vacancy", "series": ["Substitutes for Ru, and its vacancy, at the basal ⟨a⟩ edge dislocation in Ru, by defect", "Ru vacancy at the dislocations of Ru, by dislocation", "A vacancy at the basal ⟨a⟩ edge dislocation in hcp elements, by host"], "definition": "The defect's energy in the perfect crystal less that at its best place found at the core, each over the same cell without it, so that a positive value means attraction. The defect is defined by the atoms added and removed, and may take any shape.", "cell": "A periodic cell of 744 atoms, 9.3 Å long along the line, has two straight dislocations of opposite sign. Each lies 23 Å from the nearest other, and the cell was strained to cancel its mean normal stresses across the line, which leaves shear stresses of up to 1.7 GPa. Like dislocations repeat every 42 Å on a glide plane, which makes a split or spread core narrower than a lone one. One dislocation takes the defect.", "method": "Plane-wave PAW DFT in our DFT code, at 0 K, with no vibrations or spin–orbit coupling. Every run has a cutoff of 330 eV (the middle of its fade, and below the program's default for many elements), with our DFT code's larger frozen core for Ru, and Gaussian smearing of 0.25 eV. PBEsol relaxed the structures, at its own lattice. The values in r²SCAN and RPBE are single points on those, scaled to each one's own volume. Each supercell's energy follows our DFT code's search for lower electronic states, magnetic ones included. The reference is a perfect supercell of 256 atoms with the same length along the line. Forces are under 0.02 eV/Å, with the atoms over 11 Å across the line from the defect held, on a 1×1×2 k-mesh that is shifted by a quarter step. Half-shifted meshes of 2×3×7 and 3×3×7 in the two cells, run from the same moments with no new search, change PBEsol's binding by +0.04 eV, which is added to each method's value. They also decide between places within 0.08 eV.", "search": "At the core the learned potential PET-MAD made 47 relaxations, from unlike sites and from random leaps. DFT relaxed 4 structures: the lowest of those and some sites picked for their strain or bonding. The perfect crystal was searched likewise, with 1 in DFT.", "known_errors": "This kind of calculation narrowly missed its check against measurements. r²SCAN gave 9 of 13 bindings within a factor of 1.5 (median error 18%), while H in Al, N in Fe, O in Ta and Ag in Al were 36 to 70% too weak. Differences between like cases had 13 of 16 signs right, but a median error of 53%, where 50% was allowed. That covers only the hosts Al, Fe, Ni, Cu, Ag, Ta and W. In a test with embedded-atom potentials, this cell bound a vacancy 35% more strongly in Mg and 9% more strongly in Zr than a cell over twice as wide. In 5 DFT repeats, a line at least half as long again changed the binding by 0.015 eV (3%) on average. In 11 random cases, a search twice as wide and from another seed changed none by over 0.03 eV (3%). On nine bindings in Al, Cu, Mo and W, eight of them in smaller cells, r²SCAN in VASP differed by 0.012 eV (2%) on average, and by at most 0.035 eV (9%). On 27 in Al, Nb and Ta it differed by 0.029 eV (4%) on average, and most for Fe, whose moments differed too: by 0.12 eV (14%) in Ta, and by 0.23 eV in Nb, where our DFT code found no binding. In 58 tests of r²SCAN, PBEsol and RPBE on small cells, these settings gave forces within 0.5% of those at 600 eV with the default cores.", "binding_energy_eV": {"PBEsol": 2.06, "r²SCAN": 2.06, "RPBE": 1.88}, "agreement": "All find attraction. They span 0.18 eV, or 9% of their mean size.", "by_place": {"about": "PBEsol's binding at each unlike place that it relaxed, on the relaxations' mesh, plus the finer meshes' change of the best place's binding. So the other rows can be 0.1 eV off.", "columns": ["x from the core's middle (Å)", "y", "the clean site's volume (% over the crystal's)", "nearest atoms", "binding (eV)"], "rows": [[0.2, -0.4, -2.8, "10 Ru at 2.22–2.74 Å from the defect's middle", 2.06], [-1.0, -0.4, -0.6, "10 Ru at 2.19–2.72 Å from the defect's middle", 1.93], [-3.5, -0.4, -2.5, "11 Ru at 2.31–2.75 Å from the defect's middle", 1.55], [8.3, -10.9, -0.2, "12 Ru at 2.59–2.68 Å from the defect's middle", 0.05, "between the dislocations"]]}, "structures_in_PBEsol": {"about": "Of the main states. Atoms are given in Å from the middle of the defect, with z along the line, and at the core y normal to (0001). The crystal's nearest neighbours are 2.66 Å apart.", "clean_core": {"atoms_unlike_the_crystal's_by_common_neighbour_analysis_in_4.66_ang_of_line": {"fcc": 4, "other": 10}}, "at_the_core": {"ang_from_the_core's_middle": 0.5, "side": "the extra half-plane's (compressed)", "clean_site's_Voronoi_volume_percent_over_the_crystal's": -2.8, "nearest_atoms": "10 Ru at 2.22–2.74 Å from the defect's middle", "ang_off_its_site": 0.0, "host_atoms_that_moved_over_0.3_bonds": 0, "moment_added_to_the_cell_muB": 0.0, "atoms": ["Ru -0.14 1.97 1.02", "Ru 2.23 0.01 0.12", "Ru -2.23 -0.02 0.10", "Ru 1.16 -0.10 -2.21", "Ru -1.19 -0.08 -2.26", "Ru -0.01 -2.20 -1.32", "Ru 1.19 -0.14 2.42", "Ru -1.19 -0.15 2.43", "Ru 1.25 -2.24 0.94", "Ru -1.26 -2.24 0.94", "Ru -1.74 2.17 -1.27", "Ru 1.78 2.18 -1.27", "Ru 2.54 -2.14 -1.35", "Ru -2.56 -2.14 -1.37", "Ru -3.04 2.22 1.05", "Ru 0.00 -2.24 3.28"]}, "in_the_perfect_crystal": {"nearest_atoms": "12 Ru at 2.60–2.68 Å from the defect's middle", "ang_off_its_site": 0.0, "host_atoms_that_moved_over_0.3_bonds": 0, "moment_added_to_the_cell_muB": 0.0, "atoms": ["Ru 0.00 2.12 1.52", "Ru 0.00 -2.12 1.52", "Ru 1.32 2.12 -0.76", "Ru 1.31 -2.12 -0.76", "Ru -1.32 -2.12 -0.76", "Ru -1.32 2.12 -0.76", "Ru -2.67 0.00 0.00", "Ru -1.33 0.00 -2.32", "Ru -1.34 0.00 2.32", "Ru 2.68 0.00 0.00", "Ru 1.34 0.00 -2.32", "Ru 1.34 0.00 2.32", "Ru 2.68 -2.11 1.55", "Ru 2.68 2.11 1.55", "Ru -2.68 2.11 1.55", "Ru -2.68 -2.11 1.55", "Ru 0.00 2.11 -3.10", "Ru 0.00 -2.11 -3.10"]}}, "run_times": ["PBEsol relaxation of the host alone in the dipole's cell, with a search for lower electronic states, in our DFT code (744 atoms): 293 s on one H200.", "a search of a defect's sites and shapes, with the learned potential PET-MAD, 2 runs (256 to 744 atoms): 106 to 346 s each on 16 vCPUs (AMD EPYC).", "PBEsol relaxation of the defect in the dipole's cell, with a search for lower electronic states, in our DFT code, 3 runs (743 atoms): 196 to 218 s each on one H200.", "PBEsol relaxation of the defect in the dipole's cell, with a search for lower electronic states, in our DFT code (743 atoms): 209 s on one H100.", "PBEsol single point of the host alone in the dipole's cell, on a finer mesh, in our DFT code (744 atoms): 172 s on one H200.", "PBEsol single point of the defect in the dipole's cell, on a finer mesh, in our DFT code (743 atoms): 173 s on one H200.", "r²SCAN single point of the defect in the dipole's cell, with a search for lower electronic states, in our DFT code (743 atoms): 376 s on one H200.", "r²SCAN single point of the host alone in the dipole's cell, with a search for lower electronic states, in our DFT code (744 atoms): 313 s on one H200.", "RPBE single point of the defect in the dipole's cell, with a search for lower electronic states, in our DFT code (743 atoms): 203 s on one H200.", "RPBE single point of the host alone in the dipole's cell, with a search for lower electronic states, in our DFT code (744 atoms): 185 s on one H200.", "PBEsol relaxation of the host alone in the perfect supercell, with a search for lower electronic states, in our DFT code (256 atoms): 671 s on 16 vCPUs (AMD EPYC).", "PBEsol relaxation of the defect in the perfect supercell, with a search for lower electronic states, in our DFT code (255 atoms): 833 s on 16 vCPUs (AMD EPYC).", "PBEsol single point of the host alone in the perfect supercell, on a finer mesh, in our DFT code (256 atoms): 28 s on one H200.", "PBEsol single point of the defect in the perfect supercell, on a finer mesh, in our DFT code (255 atoms): 25 s on one H200.", "r²SCAN single point of the defect in the perfect supercell, with a search for lower electronic states, in our DFT code (255 atoms): 1,844 s on 16 vCPUs (AMD EPYC).", "r²SCAN single point of the host alone in the perfect supercell, with a search for lower electronic states, in our DFT code (256 atoms): 1,040 s on 16 vCPUs (AMD EPYC).", "RPBE single point of the defect in the perfect supercell, with a search for lower electronic states, in our DFT code (255 atoms): 919 s on 16 vCPUs (AMD EPYC).", "RPBE single point of the host alone in the perfect supercell, with a search for lower electronic states, in our DFT code (256 atoms): 582 s on 16 vCPUs (AMD EPYC)."]}